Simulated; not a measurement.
{"material": "I4₁/a NbO₂(100) on Pbam PbZrO₃(011)", "family": "junctions of semiconductors and insulators", "design": {"substrate": "PbZrO3", "film": "NbO2", "fit": 1}, "method": "One abrupt interface between two stoichiometric slabs in vacuum, at 0 K, with the film strained to the substrate. Indices are on the axes of each space group's standard setting. Each crystal was relaxed beforehand in r²SCAN+rVV10 in VASP. The learned potential PET-MAD ranked its faces and endings, and with D3 chose the arrangement, and but for magnetic metals and some other magnets set the film's thinning and inner displacements and each slab's far face, which DFT holds as they are. r²SCAN+rVV10 in our DFT code (PAW, 480 eV, dipole correction) relaxed up to 6 Å on each side of the interface, and the same atoms of each slab alone, for up to three pairs of endings. The values are those of the pair with the highest work of separation less the cost of its two cuts, which is the potential's less what the bare slabs gain in DFT. Band edges are those of the unstrained bulk crystals in HSE06, plus any spin–orbit shift from r²SCAN in VASP, lined up by the atoms' potentials in each slab's middle, and followed to the interface along any field there.", "check_against_measurements": {"summary": "The valence offsets were compared with published measurements on 103 pairs, whatever face was measured, and the conduction offsets on 40, many of them derived from measured gaps. They were 0.91 and 0.93 eV off (root mean square). Half of the valence offsets were within 0.38 eV, but 19 missed by over 1 eV, and the worst by 3.9 eV. Sorted afterwards, those with a face that is said to be made neutral by a partly filled plane, or with a warning of a field, did no better than predicting no change, and those with a gap of over 6 eV were about 1.2 eV off. The work and the dipole are unchecked. About a fifth of the library was added after this comparison: most of its magnets, ordered alloys and semimetals, every crystal of over 24 atoms, and those with Pr, Nd or a noble gas.", "properties": {"valence offset": {"bar": "missed, with a mean error in a change of 0.92 eV, against a bar of 0.35 and 1.76 for predicting no change", "least_change_taken_as_resolved": "0.95 eV"}, "conduction offset": {"bar": "missed, with a mean error in a change of 0.70 eV, against a bar of 0.35 and 1.42 for predicting no change", "least_change_taken_as_resolved": "0.95 eV"}}}, "known_limit": "Our DFT code often warns that a k-mesh, which is shifted off Γ, lacks the crystal's symmetry. For 107 bulk crystals with that warning, the HSE06 gaps were within 0.1 eV of VASP's. Its effect on the slabs is untested.", "warnings": ["Only those faces of PbZrO₃ that have small cells were tried, so it may have one of lower energy.", "Only those faces of NbO₂ that have small cells were tried, so it may have one of lower energy.", "Nothing tests how far the two crystals would react in time, or whether this interface could be grown. Other faces, endings or oxygen contents can give very different values."], "caution": "Some of these results are doubtful; see the notes after them.", "substrate": {"formula": "PbZrO3", "space_group": "Pbam", "lattice_lengths_A": [5.88, 11.804, 8.193], "face": "(011)", "cells_in_the_ending": 1, "outer_planes_before_relaxing": "O, O at 0.4 Å, Pb₂Zr₂O at 1.1 Å, O at 1.4 Å (the cut goes through a plane of O₂, and leaves it partly filled, with O)", "on_the_relaxed_bare_face": "each element's outermost atom lies at a depth of 0.0 Å for O, 0.8 Å for Pb and 1.5 Å for Zr", "hse06_gap_eV": 3.53, "r2scan_rvv10_gap_without_spin_orbit_coupling_eV": 3.12, "spin_orbit_coupling_included": true, "bare_ionisation_energy_eV": 6.68, "bare_electron_affinity_eV": 3.15}, "film": {"formula": "NbO2", "space_group": "I4_1/a", "lattice_lengths_A": [13.685, 13.685, 5.986], "face": "(100)", "cells_in_the_ending": 1, "outer_planes_before_relaxing": "O₄, Nb₈O₈ at 1.5 Å, O₄ at 3.0 Å", "on_the_relaxed_bare_face": "each element's outermost atom lies at a depth of 0.0 Å for O and 1.2 Å for Nb", "note": "The lattice lengths are the unstrained crystal's, and the bare levels the strained film's.", "hse06_gap_eV": 1.52, "r2scan_rvv10_gap_without_spin_orbit_coupling_eV": 0.72, "spin_orbit_coupling_included": true, "bare_ionisation_energy_eV": 4.74, "bare_electron_affinity_eV": 3.22}, "fit": "1 cell of NbO₂(100) on 1 of PbZrO₃(011), with [001] along [100], in 84.5 Å² and 312 atoms; the film is strained by +5.0% and −1.8% in the plane and −0.2% along its normal", "values": {"valence_offset_eV": 2.07, "conduction_offset_eV": 0.06, "work_of_separation_J_per_m2": 1.41, "shortest_distance_across_A": 1.95, "interface_dipole_eV": 0.13, "alignment": "between types I and II, as the two conduction edges are nearly level"}, "standard_errors": {"work_of_separation_J_per_m2": 0.01, "valence_offset_eV": 0.02, "conduction_offset_eV": 0.02, "interface_dipole_eV": 0.02}, "definitions": {"valence_offset_eV": "The film's valence edge less the substrate's.", "conduction_offset_eV": "The film's conduction edge less the substrate's.", "work_of_separation_J_per_m2": "The energy to part the interface into two relaxed slabs, with the film still strained.", "shortest_distance_across_A": "The shortest distance between an atom of the substrate and one of the film.", "interface_dipole_eV": "How far joining raises the film's levels against the substrate's, from where a common vacuum level puts them.", "standard_errors": "Rough allowances for tied endings, a field in a slab, charge in r²SCAN's bands or a semimetal's gap on the k-mesh. They aren't statistical, and leave out the method's own error."}, "search": ["the learned potential PET-MAD, with D3's dispersion, relaxed 32 placings of 2 pairs of endings, and has a work of separation of 1.46 J/m² for this one", "PbZrO₃ ends, before relaxing and in one cell of its face, in O, O at 0.4 Å, Pb₂Zr₂O at 1.1 Å, O at 1.4 Å (the cut goes through a plane of O₂, and leaves it partly filled, with O)", "NbO₂ ends, before relaxing and in one cell of its face, in O₄, Nb₈O₈ at 1.5 Å, O₄ at 3.0 Å"], "other_endings": ["in the same DFT with NbO₂ ending in another arrangement of the same planes, which ranks 0.01 J/m² behind: valence offset +2.12 eV, conduction offset +0.10 eV, dipole +0.17 eV and work of separation 1.39 J/m², with a bare ionisation energy of 4.73 eV for NbO₂ and Nb–O nearest across (its joined cell's furthest atom, of O, moved 1.12 Å; less sure, for next to no gap in the joined cell and states deep in a bare slab's gap)", "another pair of endings ties with the first, in this ranking or in the potential's alone, so its values could have come first"], "bonding": "shortest distance across 1.95 Å (Nb–O, the film's atom first); contacts within 1.17 times their covalent radii and 0.7 Å of both atoms' shortest: Nb–O 2.4 per nm² at 1.95–1.97 Å, O–Zr 2.4 per nm² at 2.19–2.20 Å", "structure": {"cell_A": [[5.88, 0.0, 0.0], [0.0, 14.369, 0.0], [0.0, 0.0, 61.44]], "symbols": "O O O Pb Zr Zr Pb O O O O O O Pb Zr Zr Pb O O O O O O Pb Zr Zr Pb O O O O O O Pb Zr Zr Pb O O O O O O Pb Zr Zr Pb O O O O O O Pb Zr Zr Pb O O O O O O Pb Zr Zr Pb O O O O O O Pb Zr Zr Pb O O O O O O Pb Zr Zr Pb O O O O O O Pb Zr Zr Pb O O O O O O Pb Zr Zr Pb O O O O O O Pb Zr Zr Pb O O O O O O O Nb Nb O O O O Nb Nb O O Nb Nb O O Nb Nb O O O O O O O O Nb Nb O O Nb Nb O O Nb Nb O O O O Nb Nb O O O O O O O O Nb Nb O O O O Nb Nb O O Nb Nb O O Nb Nb O O O O O O O O Nb Nb Nb Nb O O O O Nb Nb O O O O Nb Nb O O O O O O O O Nb Nb O O O O Nb Nb O O Nb Nb O O Nb Nb O O O O O O O O Nb Nb O O Nb Nb O O Nb Nb O O O O Nb Nb O O O O O O O O Nb Nb O O O O Nb Nb O O Nb Nb O O Nb Nb O O O O O O O O Nb Nb O O Nb Nb O O Nb Nb O O O O Nb Nb O O O O", "substrate_atoms": 120, "positions_from_the_learned_potential_A": [[1.96, 10.78, 6.63], [0.89, 3.33, 6.95], [4.57, 1.22, 8.05], [2.0, 8.69, 7.37], [1.45, 4.72, 8.2], [1.52, 11.81, 8.2], [0.79, 1.23, 7.38], [4.01, 8.55, 8.29], [3.12, 5.75, 8.25], [0.09, 5.98, 8.78], [2.85, 13.03, 8.95], [5.7, 12.73, 8.63], [1.38, 10.15, 9.33], [4.3, 3.12, 9.56], [4.31, 6.91, 9.47], [4.43, 14.15, 9.49], [4.56, 10.31, 9.74], [1.88, 3.51, 9.74], [0.41, 0.81, 10.14], [3.37, 1.28, 10.58], [2.67, 7.77, 10.68], [5.53, 8.26, 10.7], [4.08, 5.46, 11.1], [1.14, 13.05, 11.36], [1.47, 9.3, 11.29], [1.48, 2.12, 11.26], [1.73, 5.79, 11.41], [4.64, 13.19, 11.45], [0.06, 10.75, 11.89], [3.02, 10.55, 11.91], [5.81, 3.18, 12.13], [2.87, 3.15, 12.54], [1.62, 0.63, 12.74], [4.65, 8.09, 12.93], [4.36, 11.72, 12.95], [4.46, 4.53, 12.95], [4.13, 0.97, 12.97], [1.18, 8.43, 13.16], [2.76, 5.79, 13.5], [5.7, 6.01, 13.66], [0.18, 12.67, 13.94], [3.12, 12.9, 14.09], [4.7, 10.26, 14.43], [1.75, 3.35, 14.62], [1.42, 14.15, 14.64], [1.52, 6.97, 14.64], [1.23, 10.59, 14.66], [4.26, 3.68, 14.86], [2.94, 1.21, 15.16], [0.0, 1.1, 15.33], [2.94, 8.07, 15.63], [0.0, 7.95, 15.8], [1.32, 5.48, 16.1], [4.17, 12.94, 16.3], [4.46, 2.2, 16.32], [4.36, 9.38, 16.32], [4.69, 5.82, 16.34], [1.76, 13.28, 16.53], [0.18, 10.64, 16.87], [3.12, 10.86, 17.02], [2.76, 3.15, 17.3], [5.7, 3.38, 17.46], [4.12, 0.73, 17.8], [1.19, 8.2, 17.99], [1.52, 4.63, 18.01], [1.42, 11.82, 18.01], [1.71, 1.07, 18.03], [4.56, 8.53, 18.22], [0.0, 6.06, 18.52], [2.94, 5.94, 18.69], [0.0, 12.92, 19.0], [2.94, 12.8, 19.17], [1.62, 10.33, 19.47], [4.65, 3.42, 19.66], [4.36, 7.05, 19.68], [4.46, 14.23, 19.69], [4.13, 10.66, 19.7], [1.18, 3.76, 19.9], [2.76, 1.12, 20.24], [5.7, 1.34, 20.39], [0.18, 8.0, 20.67], [3.12, 8.23, 20.82], [4.7, 5.58, 21.16], [1.75, 13.05, 21.35], [1.42, 9.48, 21.37], [1.52, 2.3, 21.38], [1.23, 5.92, 21.39], [4.27, 13.36, 21.57], [3.0, 10.84, 21.95], [0.09, 10.83, 22.22], [2.83, 3.5, 22.44], [5.84, 3.28, 22.47], [1.27, 0.86, 22.9], [4.1, 8.24, 22.95], [4.45, 11.89, 23.05], [4.4, 4.66, 23.0], [4.74, 0.99, 22.97], [1.76, 8.46, 23.17], [0.31, 5.77, 23.7], [3.28, 6.23, 23.78], [2.63, 12.85, 23.84], [5.54, 13.3, 24.06], [4.22, 10.79, 24.89], [1.33, 3.75, 24.61], [1.49, 14.3, 24.82], [1.48, 7.15, 24.8], [1.68, 10.98, 24.81], [4.43, 3.76, 24.97], [0.04, 1.27, 25.6], [2.93, 1.18, 25.5], [5.84, 8.27, 25.54], [2.86, 8.39, 25.8], [1.88, 5.59, 26.06], [4.79, 13.01, 26.35], [4.37, 2.21, 26.32], [4.45, 9.32, 26.36], [4.1, 5.77, 26.3], [1.16, 12.81, 26.21], [4.62, 10.97, 27.64], [4.24, 3.82, 27.66], [1.38, 4.29, 54.81], [1.38, 11.47, 54.8], [4.32, 4.3, 54.78], [4.32, 11.48, 54.78], [4.09, 0.69, 53.33], [4.54, 7.88, 53.33], [5.84, 9.34, 53.77], [2.8, 2.16, 53.76], [2.8, 13.59, 53.74], [5.84, 6.4, 53.73], [2.83, 4.59, 53.63], [5.8, 11.78, 53.63], [5.8, 13.7, 53.64], [2.83, 6.51, 53.64], [5.8, 4.0, 53.61], [2.84, 11.18, 53.61], [2.82, 9.26, 53.65], [5.81, 2.08, 53.65], [1.21, 7.88, 53.17], [1.55, 0.7, 53.18], [4.31, 4.28, 52.21], [4.32, 11.47, 52.21], [1.37, 4.31, 52.2], [1.39, 11.5, 52.2], [4.58, 0.79, 51.54], [4.06, 7.98, 51.54], [1.29, 0.76, 51.36], [1.46, 7.94, 51.35], [4.53, 11.6, 50.15], [4.1, 4.42, 50.15], [2.85, 10.15, 50.12], [5.78, 2.96, 50.12], [5.69, 1.05, 49.94], [2.95, 8.23, 49.95], [5.74, 5.88, 50.15], [2.88, 13.07, 50.15], [3.01, 0.69, 50.11], [5.62, 7.88, 50.11], [2.81, 5.96, 50.09], [5.82, 13.15, 50.09], [5.82, 9.96, 50.13], [2.81, 2.77, 50.13], [1.5, 4.41, 50.0], [1.25, 11.59, 50.0], [1.35, 0.74, 48.7], [1.4, 7.93, 48.7], [4.4, 0.73, 48.52], [4.24, 7.92, 48.52], [4.24, 11.47, 48.2], [4.4, 4.28, 48.2], [1.4, 11.46, 48.03], [1.35, 4.28, 48.03], [1.21, 7.83, 46.75], [1.54, 0.64, 46.75], [2.82, 2.26, 46.65], [5.81, 9.44, 46.65], [5.81, 6.28, 46.65], [2.83, 13.46, 46.65], [5.64, 11.58, 46.67], [2.99, 4.39, 46.67], [2.87, 6.33, 46.64], [5.77, 13.51, 46.64], [2.97, 11.22, 46.67], [5.67, 4.04, 46.67], [5.77, 2.14, 46.65], [2.87, 9.33, 46.65], [4.13, 0.65, 46.53], [4.5, 7.83, 46.53], [1.4, 11.46, 45.3], [1.36, 4.27, 45.3], [4.24, 11.47, 45.13], [4.4, 4.29, 45.13], [1.46, 7.92, 44.77], [1.3, 0.73, 44.77], [4.29, 7.93, 44.6], [4.34, 0.75, 44.6], [1.56, 4.37, 43.36], [1.19, 11.56, 43.36], [2.72, 8.16, 43.23], [0.03, 0.98, 43.23], [5.8, 2.87, 43.25], [2.83, 10.06, 43.25], [2.82, 13.06, 43.25], [5.81, 5.87, 43.25], [0.05, 7.81, 43.23], [2.7, 0.62, 43.23], [5.77, 13.11, 43.25], [2.86, 5.92, 43.25], [2.87, 2.76, 43.25], [5.77, 9.95, 43.25], [4.48, 11.56, 43.15], [4.15, 4.37, 43.14], [4.29, 7.92, 41.87], [4.34, 0.74, 41.87], [1.46, 7.92, 41.69], [1.3, 0.74, 41.69], [1.3, 4.28, 41.38], [1.46, 11.47, 41.38], [4.34, 4.28, 41.2], [4.29, 11.46, 41.2], [4.15, 0.65, 39.93], [4.48, 7.83, 39.92], [5.76, 9.44, 39.83], [2.87, 2.26, 39.82], [2.87, 13.46, 39.82], [5.78, 6.28, 39.82], [2.7, 4.4, 39.84], [0.05, 11.58, 39.84], [5.81, 13.51, 39.82], [2.83, 6.33, 39.82], [0.03, 4.04, 39.84], [2.73, 11.22, 39.84], [2.83, 9.32, 39.82], [5.81, 2.14, 39.82], [1.19, 7.83, 39.71], [1.56, 0.65, 39.71], [4.34, 4.27, 38.47], [4.3, 11.46, 38.47], [1.3, 4.28, 38.3], [1.46, 11.47, 38.3], [4.4, 0.74, 37.94], [4.24, 7.92, 37.94], [1.35, 0.75, 37.77], [1.4, 7.93, 37.77], [4.5, 11.56, 36.54], [4.13, 4.37, 36.54], [2.86, 10.06, 36.42], [5.77, 2.88, 36.42], [5.66, 0.98, 36.4], [2.97, 8.16, 36.41], [5.76, 5.87, 36.43], [2.87, 13.06, 36.43], [2.99, 0.62, 36.41], [5.64, 7.81, 36.41], [2.83, 5.93, 36.42], [5.8, 13.11, 36.42], [5.81, 9.95, 36.42], [2.83, 2.76, 36.42], [1.54, 4.37, 36.32], [1.21, 11.56, 36.32], [1.35, 0.74, 35.04], [1.4, 7.93, 35.04], [4.4, 0.73, 34.87], [4.24, 7.92, 34.87], [4.24, 11.47, 34.55], [4.4, 4.28, 34.55], [1.4, 11.46, 34.37], [1.35, 4.28, 34.37], [1.23, 7.84, 33.05], [1.5, 0.66, 33.09], [2.81, 2.27, 32.95], [5.81, 9.47, 32.96], [5.81, 6.25, 32.99], [2.82, 13.46, 32.99], [5.61, 11.57, 33.03], [3.03, 4.39, 33.04], [2.87, 6.35, 33.0], [5.75, 13.54, 32.98], [2.98, 11.25, 33.04], [5.65, 4.08, 33.04], [5.79, 2.14, 32.93], [2.84, 9.33, 32.96], [4.1, 0.65, 32.93], [4.5, 7.83, 32.91], [1.39, 11.56, 31.66], [1.39, 4.36, 31.66], [4.22, 11.45, 31.47], [4.39, 4.25, 31.48], [1.53, 7.84, 30.96], [1.37, 0.63, 30.94], [4.14, 7.86, 30.92], [4.38, 0.67, 30.91], [1.48, 4.33, 29.84], [1.28, 11.5, 29.84], [0.01, 2.87, 29.56], [2.74, 10.08, 29.45], [2.79, 8.09, 29.38], [5.84, 0.92, 29.53], [2.9, 12.92, 29.43], [5.74, 5.75, 29.55], [5.8, 7.76, 29.81], [2.84, 0.56, 29.53], [5.82, 13.03, 29.39], [2.8, 5.85, 29.34], [2.74, 2.72, 29.67], [0.0, 9.88, 29.82], [4.57, 11.45, 29.51], [4.09, 4.29, 29.52], [4.39, 8.11, 28.27], [4.32, 0.94, 28.18], [1.26, 7.92, 28.36], [1.4, 0.72, 28.28]], "relaxed_positions_A": [[1.96, 10.78, 6.63], [0.89, 3.33, 6.95], [4.57, 1.22, 8.05], [2.0, 8.69, 7.37], [1.45, 4.72, 8.2], [1.52, 11.81, 8.2], [0.79, 1.23, 7.38], [4.01, 8.55, 8.29], [3.12, 5.75, 8.25], [0.09, 5.98, 8.78], [2.85, 13.03, 8.95], [5.7, 12.73, 8.63], [1.38, 10.15, 9.33], [4.3, 3.12, 9.56], [4.31, 6.91, 9.47], [4.43, 14.15, 9.49], [4.56, 10.31, 9.74], [1.88, 3.51, 9.74], [0.41, 0.81, 10.14], [3.37, 1.28, 10.58], [2.67, 7.77, 10.68], [5.53, 8.26, 10.7], [4.08, 5.46, 11.1], [1.14, 13.05, 11.36], [1.47, 9.3, 11.29], [1.48, 2.12, 11.26], [1.73, 5.79, 11.41], [4.64, 13.19, 11.45], [0.06, 10.75, 11.89], [3.02, 10.55, 11.91], [5.81, 3.18, 12.13], [2.87, 3.15, 12.54], [1.62, 0.63, 12.74], [4.65, 8.09, 12.93], [4.36, 11.72, 12.95], [4.46, 4.53, 12.95], [4.13, 0.97, 12.97], [1.18, 8.43, 13.16], [2.76, 5.79, 13.5], [5.7, 6.01, 13.66], [0.18, 12.67, 13.94], [3.12, 12.9, 14.09], [4.7, 10.26, 14.43], [1.75, 3.35, 14.62], [1.42, 14.15, 14.64], [1.52, 6.97, 14.64], [1.23, 10.59, 14.66], [4.26, 3.68, 14.86], [2.94, 1.21, 15.16], [0.0, 1.1, 15.33], [2.94, 8.07, 15.63], [0.0, 7.95, 15.8], [1.32, 5.48, 16.1], [4.17, 12.94, 16.3], [4.46, 2.2, 16.32], [4.36, 9.38, 16.32], [4.69, 5.82, 16.34], [1.76, 13.28, 16.53], [0.18, 10.64, 16.87], [3.12, 10.86, 17.02], [2.76, 3.15, 17.3], [5.7, 3.38, 17.46], [4.12, 0.73, 17.8], [1.19, 8.2, 17.99], [1.52, 4.63, 18.01], [1.42, 11.82, 18.01], [1.71, 1.07, 18.03], [4.56, 8.53, 18.22], [0.0, 6.06, 18.52], [2.94, 5.94, 18.69], [0.0, 12.92, 19.0], [2.94, 12.8, 19.17], [1.62, 10.33, 19.47], [4.65, 3.42, 19.66], [4.36, 7.05, 19.68], [4.46, 14.23, 19.69], [4.13, 10.66, 19.7], [1.18, 3.76, 19.9], [2.76, 1.12, 20.24], [5.7, 1.34, 20.39], [0.18, 8.0, 20.67], [3.12, 8.23, 20.82], [4.7, 5.58, 21.16], [1.75, 13.05, 21.35], [1.42, 9.48, 21.37], [1.52, 2.3, 21.38], [1.23, 5.92, 21.39], [4.27, 13.36, 21.56], [3.01, 10.85, 21.9], [0.1, 10.85, 22.2], [2.81, 3.51, 22.43], [5.83, 3.29, 22.45], [1.27, 0.85, 22.87], [4.12, 8.26, 23.0], [4.44, 11.89, 23.06], [4.4, 4.67, 23.02], [4.73, 1.0, 22.99], [1.76, 8.49, 23.16], [0.3, 5.81, 23.65], [3.26, 6.25, 23.74], [2.61, 12.86, 23.79], [5.54, 13.31, 24.03], [4.19, 10.79, 24.87], [1.31, 3.71, 24.6], [1.48, 14.29, 24.81], [1.48, 7.15, 24.8], [1.68, 10.94, 24.78], [4.47, 3.78, 24.95], [0.03, 1.32, 25.5], [2.94, 1.22, 25.39], [5.84, 8.31, 25.47], [2.87, 8.42, 25.75], [1.87, 5.58, 26.03], [4.78, 13.0, 26.39], [4.36, 2.18, 26.32], [4.47, 9.3, 26.4], [4.1, 5.77, 26.34], [1.15, 12.8, 26.18], [4.68, 10.98, 27.59], [4.19, 3.81, 27.61], [1.37, 4.27, 54.78], [1.37, 11.46, 54.78], [4.31, 4.28, 54.76], [4.31, 11.47, 54.76], [4.08, 0.68, 53.3], [4.53, 7.86, 53.31], [5.83, 9.32, 53.74], [2.79, 2.14, 53.74], [2.79, 13.58, 53.71], [5.83, 6.39, 53.71], [2.82, 4.57, 53.6], [5.79, 11.76, 53.6], [5.79, 13.68, 53.61], [2.82, 6.49, 53.61], [5.79, 3.98, 53.59], [2.83, 11.16, 53.59], [2.81, 9.24, 53.63], [5.8, 2.06, 53.63], [1.2, 7.86, 53.15], [1.54, 0.68, 53.15], [4.31, 4.27, 52.18], [4.31, 11.45, 52.18], [1.36, 4.3, 52.17], [1.38, 11.48, 52.17], [4.57, 0.77, 51.51], [4.05, 7.96, 51.52], [1.28, 0.74, 51.33], [1.45, 7.92, 51.33], [4.52, 11.59, 50.12], [4.09, 4.4, 50.12], [2.84, 10.13, 50.09], [5.77, 2.95, 50.09], [5.68, 1.03, 49.92], [2.94, 8.22, 49.92], [5.73, 5.86, 50.13], [2.87, 13.05, 50.13], [3.0, 0.68, 50.09], [5.61, 7.86, 50.09], [2.8, 5.95, 50.07], [5.81, 13.13, 50.07], [5.81, 9.94, 50.11], [2.8, 2.76, 50.11], [1.49, 4.39, 49.97], [1.24, 11.57, 49.97], [1.34, 0.72, 48.67], [1.39, 7.91, 48.67], [4.39, 0.72, 48.5], [4.23, 7.9, 48.5], [4.23, 11.45, 48.18], [4.39, 4.26, 48.18], [1.39, 11.45, 48.0], [1.34, 4.26, 48.0], [1.2, 7.81, 46.73], [1.53, 0.63, 46.73], [2.81, 2.24, 46.63], [5.8, 9.42, 46.63], [5.8, 6.26, 46.62], [2.83, 13.45, 46.62], [5.63, 11.56, 46.64], [2.99, 4.38, 46.64], [2.86, 6.31, 46.62], [5.76, 13.5, 46.62], [2.96, 11.21, 46.64], [5.66, 4.02, 46.64], [5.76, 2.12, 46.62], [2.86, 9.31, 46.62], [4.12, 0.63, 46.51], [4.49, 7.82, 46.51], [1.39, 11.44, 45.27], [1.35, 4.25, 45.27], [4.23, 11.45, 45.1], [4.39, 4.27, 45.1], [1.45, 7.9, 44.74], [1.29, 0.72, 44.74], [4.28, 7.91, 44.57], [4.33, 0.73, 44.57], [1.55, 4.36, 43.34], [1.18, 11.54, 43.34], [2.71, 8.14, 43.21], [0.02, 0.96, 43.21], [5.79, 2.86, 43.22], [2.82, 10.04, 43.23], [2.81, 13.04, 43.23], [5.8, 5.86, 43.23], [0.04, 7.79, 43.21], [2.69, 0.6, 43.21], [5.76, 13.09, 43.22], [2.85, 5.91, 43.22], [2.86, 2.74, 43.22], [5.76, 9.93, 43.22], [4.47, 11.54, 43.12], [4.14, 4.35, 43.12], [4.28, 7.91, 41.85], [4.33, 0.72, 41.84], [1.45, 7.9, 41.67], [1.29, 0.72, 41.67], [1.29, 4.26, 41.35], [1.45, 11.45, 41.35], [4.33, 4.26, 41.18], [4.28, 11.45, 41.17], [4.14, 0.63, 39.9], [4.47, 7.81, 39.9], [5.75, 9.42, 39.8], [2.86, 2.24, 39.8], [2.86, 13.45, 39.8], [5.77, 6.26, 39.8], [2.69, 4.38, 39.81], [0.04, 11.56, 39.82], [5.8, 13.5, 39.79], [2.82, 6.31, 39.79], [0.02, 4.02, 39.82], [2.72, 11.2, 39.82], [2.82, 9.31, 39.8], [5.8, 2.13, 39.8], [1.18, 7.82, 39.68], [1.55, 0.63, 39.68], [4.33, 4.26, 38.45], [4.29, 11.44, 38.45], [1.29, 4.27, 38.28], [1.45, 11.45, 38.28], [4.39, 0.72, 37.92], [4.23, 7.9, 37.92], [1.34, 0.73, 37.75], [1.39, 7.91, 37.75], [4.49, 11.54, 36.51], [4.12, 4.36, 36.51], [2.85, 10.04, 36.4], [5.76, 2.86, 36.4], [5.65, 0.96, 36.38], [2.96, 8.14, 36.38], [5.75, 5.85, 36.4], [2.86, 13.04, 36.4], [2.98, 0.61, 36.38], [5.64, 7.79, 36.38], [2.82, 5.91, 36.4], [5.79, 13.09, 36.4], [5.8, 9.93, 36.4], [2.82, 2.74, 36.4], [1.53, 4.36, 36.3], [1.2, 11.54, 36.29], [1.34, 0.72, 35.02], [1.39, 7.91, 35.02], [4.39, 0.72, 34.84], [4.23, 7.9, 34.84], [4.23, 11.45, 34.53], [4.39, 4.26, 34.53], [1.39, 11.45, 34.35], [1.34, 4.26, 34.35], [1.17, 7.86, 32.99], [1.49, 0.68, 33.06], [2.8, 2.26, 32.94], [5.8, 9.53, 32.95], [5.78, 6.22, 32.97], [2.81, 13.48, 32.97], [5.62, 11.59, 33.02], [2.99, 4.46, 33.04], [2.85, 6.34, 32.98], [5.76, 13.55, 32.97], [2.97, 11.25, 33.01], [5.65, 4.12, 33.0], [5.79, 2.17, 32.91], [2.82, 9.37, 32.91], [4.1, 0.68, 32.89], [4.51, 7.86, 32.85], [1.38, 11.59, 31.63], [1.4, 4.34, 31.63], [4.24, 11.48, 31.47], [4.32, 4.2, 31.48], [1.55, 7.81, 30.93], [1.35, 0.6, 30.92], [4.09, 7.84, 30.87], [4.39, 0.67, 30.89], [1.49, 4.29, 29.8], [1.25, 11.48, 29.79], [-0.02, 2.85, 29.52], [2.76, 10.08, 29.41], [2.75, 8.1, 29.33], [5.86, 0.9, 29.48], [2.9, 12.92, 29.39], [5.72, 5.74, 29.56], [5.78, 7.72, 29.85], [2.83, 0.53, 29.5], [5.81, 13.02, 29.35], [2.8, 5.81, 29.29], [2.75, 2.7, 29.64], [-0.02, 9.88, 29.81], [4.54, 11.45, 29.5], [4.09, 4.27, 29.51], [4.36, 8.08, 28.23], [4.32, 0.92, 28.11], [1.23, 7.9, 28.31], [1.42, 0.71, 28.18]], "largest_force_eV_per_A": 0.054}, "notes_on_the_results": {"warnings": ["PbZrO₃'s bare levels, and so the dipole, are those of its partly filled plane, and may be far from a real surface's. So may the line-up, where the crystals hardly bond.", "Alone, the slab of NbO₂ has states deep in its gap, as a face that isn't fully reconstructed does. Its bare levels, the dipole and the work may therefore be far from a real surface's, and so may the line-up where the crystals hardly bond.", "The joined cell has next to no gap in r²SCAN, so the offsets depend on how the states there are filled."]}, "run_times": ["structure search with the learned potential PET-MAD and D3 (312 atoms): 1,392 s on 16 vCPUs (AMD EPYC).", "r²SCAN+rVV10 potentials and edges of a bulk crystal in our DFT code, 2 runs (40 to 48 atoms): 16 to 22 s each on 16 vCPUs (AMD EPYC, Intel Xeon).", "HSE06 band edges of a bulk crystal in our DFT code, 2 runs (40 to 48 atoms): 22 to 50 s each on 60 vCPUs (AMD EPYC).", "r²SCAN+rVV10 relaxation of a slab in our DFT code, 2 runs (312 atoms): 2,073 to 2,742 s each on 60 vCPUs (AMD EPYC, Intel Xeon).", "r²SCAN+rVV10 single point of a slab in our DFT code, 2 runs (312 atoms): 268 to 297 s each on 60 vCPUs (Intel Xeon).", "r²SCAN+rVV10 relaxation of a slab in our DFT code, 3 runs (120 to 192 atoms): 193 to 1,601 s each on 16 vCPUs (Intel Xeon).", "r²SCAN+rVV10 single point of a slab in our DFT code, 3 runs (120 to 192 atoms): 104 to 355 s each on 16 vCPUs (Intel Xeon)."]}